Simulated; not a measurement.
{"series": "Local modes of O_i(-2) across hosts", "what_changes": "the host", "about": "These values are gathered from the members' own records, and the series may have further members that aren't given here. A pair of members is compared in the methods that have both. The methods disagree on it if two put it in opposite orders, each by more than any stated margin, and it's otherwise too close to tell if one is within that margin. Signs are counted likewise. A percentage is null where the mean size is within the margin. Agreement between methods doesn't show that they're right.", "quantities": [{"quantity": "the harmonic wavenumber of the highest local vibrational mode of the defect's light atoms and their neighbours, in cm⁻¹", "methods_and_checks": ["Plane-wave PAW DFT in VASP, by finite displacements, in cells of 64 to 224 sites. Each method relaxes the defect itself, on one fixed lattice. A mode counts as local only outside the host's phonon bands, so a defect with none may still vibrate faster than one whose mode lies in a gap between them. Another method's value is for the mode that is highest in r²SCAN, though it may not be that method's own highest. It's r²SCAN's value times their ratio, which may be from a smaller cell or fewer k-points. A small v is a vacancy. For modes of heavier atoms, r²SCAN passed a check against 45 measured lines in semiconductors, with none in an oxide. It found no mode for one. Its harmonic values of the rest were 2.0% off on average and 9% at worst, and its changes between defects in one host were 8% off, with the right sign in 269 of the 270 that were over 3%. HSE06 was about 2% off, and PBEsol and RPBE 3 to 4% too low."], "members": [{"member": "4H-SiC", "note": "In r²SCAN no such mode was found. The defect's other atoms may have a mode that lies higher, and above the bands."}, {"member": "Hf₀.₅Zr₀.₅O₂ in hafnia's polar orthorhombic form, with Hf and Zr in alternate (001) planes", "note": "In r²SCAN it lies 3% above the host's phonon bands, but so near them that the longest longitudinal optical waves, which the cell lacks, may reach it. The light atom with the largest share is O (11%), which is nearest to Zr at 2.08 Å and Hf at 2.10 Å.", "r²SCAN": 806.0, "HSE06": 807.0, "PBEsol": 781.0, "RPBE": 795.0}, {"member": "bixbyite In₂O₃", "note": "In r²SCAN it lies 9% above the host's phonon bands. The light atom with the largest share is O (17%), which is nearest to In at 2.14 Å and In at 2.14 Å.", "r²SCAN": 684.0, "HSE06": 683.0, "PBEsol": 659.0, "RPBE": 673.0}, {"member": "crystalline InGaZnO₄, with Ga and Zn ordered in rows", "note": "In r²SCAN no such mode was found. The defect has another mode, which lies higher and above the bands, but has no value here. It's sensitive to the cell's size."}, {"member": "monoclinic HfO₂", "note": "In r²SCAN no such mode was found."}, {"member": "monoclinic ZrO₂", "note": "In r²SCAN no such mode was found."}, {"member": "rock-salt MgO", "note": "In r²SCAN it lies 18% above the host's phonon bands. The light atom with the largest share is O (63%), which is nearest to Mg at 1.83 Å and Mg at 1.83 Å.", "r²SCAN": 831.0, "HSE06": 829.0, "PBEsol": 812.0, "RPBE": 824.0}, {"member": "wurtzite AlN", "note": "In r²SCAN no such mode was found. The defect has another mode, which lies higher and above the bands, but has no value here."}, {"member": "wurtzite GaN", "note": "In r²SCAN it lies 16% above the host's phonon bands. The light atom with the largest share is O (13%), which is nearest to Ga at 1.89 Å and Ga at 1.90 Å.", "r²SCAN": 864.0, "HSE06": 861.0, "PBEsol": 834.0, "RPBE": 852.0}, {"member": "zinc-blende GaAs", "note": "In r²SCAN it lies 38% above the host's phonon bands. The light atom with the largest share is O (89%), which is nearest to Ga at 2.07 Å and Ga at 2.07 Å.", "r²SCAN": 394.0, "HSE06": 398.0, "PBEsol": 379.0, "RPBE": 374.0}, {"member": "α-Al₂O₃", "note": "In r²SCAN it lies 12% above the host's phonon bands. The light atom with the largest share is O (24%), which is nearest to Al at 1.86 Å and Al at 1.87 Å.", "r²SCAN": 982.0, "HSE06": 977.0, "PBEsol": 953.0, "RPBE": 964.0}, {"member": "α-quartz SiO₂", "note": "In r²SCAN it lies in the gap between the host's phonon bands, from 861 to 1062 cm⁻¹, but so near them that the longest longitudinal optical waves, which the cell lacks, may reach it. The light atom with the largest share is O (47%), which is nearest to Si at 1.67 Å and Si at 1.75 Å.", "r²SCAN": 897.0, "HSE06": 908.0, "PBEsol": 866.0, "RPBE": 861.0}, {"member": "β-Ga₂O₃", "note": "In r²SCAN no such mode was found. It probably has at least one mode outside the host's bands that wasn't calculated, and so isn't listed."}], "agreement": {"margin": 10.0, "all methods": {"on_each_member's_sign": {"agree": 7, "disagree": 0}, "on_each_pair's_order": {"agree": 20, "disagree": 0, "too_close_to_tell": 1}}, "HSE06 against r²SCAN": {"on_each_member's_sign": {"agree": 7, "disagree": 0}, "on_each_pair's_order": {"agree": 21, "disagree": 0}, "mean_difference": 0.714, "mean_absolute_difference_as_percent_of_the_mean_size": 0.5, "mean_absolute_difference_in_changes_between_members_as_percent_of_their_mean_size": 2.9}, "PBEsol against r²SCAN": {"on_each_member's_sign": {"agree": 7, "disagree": 0}, "on_each_pair's_order": {"agree": 21, "disagree": 0}, "mean_difference": -24.9, "mean_absolute_difference_as_percent_of_the_mean_size": 3.2, "mean_absolute_difference_in_changes_between_members_as_percent_of_their_mean_size": 3.3}, "RPBE against r²SCAN": {"on_each_member's_sign": {"agree": 7, "disagree": 0}, "on_each_pair's_order": {"agree": 20, "disagree": 0, "too_close_to_tell": 1}, "mean_difference": -16.4, "mean_absolute_difference_as_percent_of_the_mean_size": 2.1, "mean_absolute_difference_in_changes_between_members_as_percent_of_their_mean_size": 5.0}}}]}